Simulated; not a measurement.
{"material": "Pm-3m SrMg(110) on R-3 MnTiO₃(10-14)", "family": "metals on semiconductors and insulators", "design": {"substrate": "MnTiO3", "film": "SrMg", "fit": 1}, "method": "One abrupt interface between two stoichiometric slabs in vacuum, at 0 K, with the film strained to the substrate. Indices are on the axes of each space group's standard setting. Each crystal was relaxed beforehand in r²SCAN+rVV10 in VASP. The learned potential PET-MAD ranked its faces and endings, and with D3 chose the arrangement, and but for magnetic metals and some other magnets set the film's thinning and inner displacements and each slab's far face, which DFT holds as they are. r²SCAN+rVV10 in our DFT code (PAW, 480 eV, dipole correction) relaxed up to 6 Å on each side of the interface, and the same atoms of each slab alone, for up to three pairs of endings. The values are those of the pair with the highest work of separation less the cost of its two cuts, which is the potential's less what the bare slabs gain in DFT. Band edges are those of the unstrained bulk crystals in HSE06, plus any spin–orbit shift from r²SCAN in VASP, lined up by the atoms' potentials in each slab's middle, and followed to the interface along any field there.", "check_against_measurements": {"summary": "The barriers were compared with published measurements on 249 pairs, whatever face was measured and with a pair's two barriers related by its measured gap, and were 0.45 eV off for electrons and 0.53 for holes (root mean square), with the largest misses on wide gaps. Their differences between two substrates under one metal beat predicting none, though for electrons only narrowly without the gaps of over 5 eV, but those between two metals on one substrate didn't: they were 0.44 eV off against 0.38, though 70% of those measured at 0.2 eV or more had the right sign. The works were compared with those of 62 pairs, mostly from liquid drops on ceramics or glass and then raised by 28% (the median by which the solid metals' calculated surface energies exceed their liquids' measured surface tensions), and were 0.76 J/m² too high on average, most of all on nitrides, SiC and diamond, and their differences were worse than predicting none (1.04 against 0.54 J/m²). The dipole is unchecked. Where two metals' barriers were calculated to differ by 0.65 eV or more, the measured difference was typically a third of that, so a ranking of metals is the calculation's, and may not hold in real contacts. The 25 electron barriers that were calculated at 0.6 eV or less, with 1.5 eV or more for holes, were 0.5 eV too low on average. About a fifth of the library was added after this comparison: most of its magnets, ordered alloys and semimetals, every crystal of over 24 atoms, and those with Pr, Nd or a noble gas. Eleven electron barriers with those metals, seven of them Cr's, were then 0.77 eV off, or 0.43 without Cr on BN, which was 2.2 eV too low. Three more were stopped unfinished.", "properties": {"electron barrier": {"bar": "missed, with an error in a change of substrate of 0.63 eV, against a bar of 0.40 and 1.31 for predicting no change", "least_change_taken_as_resolved": "0.65 eV"}, "hole barrier": {"bar": "missed, with an error in a change of substrate of 0.80 eV, against a bar of 0.40 and 1.71 for predicting no change", "least_change_taken_as_resolved": "0.8 eV"}}, "failed": {"a barrier's change between two metals on one substrate": "an error of 0.44 eV, against a bar of 0.40 and 0.38 for predicting no change", "work of separation": "an error in a change of 1.04 J/m², against a bar of 0.45 and 0.54 for predicting no change"}}, "known_limit": "Against measurements of liquid metals on crystals with a gap, this method's works of separation did worse than predicting no change. They are those of ideal, clean faces, and can be many times the measured ones, above all on diamond, SiC and nitrides. Our DFT code often warns that a k-mesh, which is shifted off Γ, lacks the crystal's symmetry. For 107 bulk crystals with that warning, the HSE06 gaps were within 0.1 eV of VASP's. Its effect on the slabs is untested.", "warnings": ["HSE06 can miss a magnet's gap by over 1 eV. It makes those of iron(III)'s and chromium(III)'s oxides too wide, and those of manganese(II)'s compounds too narrow.", "Nothing tests how far the two crystals would react in time, or whether this interface could be grown. Other faces, endings or oxygen contents can give very different values."], "caution": "Some of these results are doubtful; see the notes after them.", "substrate": {"formula": "MnTiO3", "space_group": "R-3", "lattice_lengths_A": [5.113, 5.113, 14.144], "face": "(10-14)", "cells_in_the_ending": 1, "outer_planes_before_relaxing": "O, O₂ at 0.7 Å, MnTi at 1.0 Å, MnTi at 1.5 Å (the cut goes through a plane of O₂, and leaves it partly filled, with O)", "on_the_relaxed_bare_face": "each element's outermost atom lies at a depth of 0.0 Å for O, 0.9 Å for Ti and 1.0 Å for Mn", "space_group_note": "The group is that without the spins. The cell was relaxed in a magnetic order of lower symmetry.", "hse06_gap_eV": 3.36, "r2scan_rvv10_gap_without_spin_orbit_coupling_eV": 1.86, "spin_orbit_coupling_included": false, "bare_ionisation_energy_eV": 6.51, "bare_electron_affinity_eV": 3.15}, "film": {"formula": "SrMg", "space_group": "Pm-3m", "lattice_lengths_A": [4.179, 4.179, 4.179], "face": "(110)", "cells_in_the_ending": 1, "outer_planes_before_relaxing": "SrMg, SrMg at 3.0 Å", "on_the_relaxed_bare_face": "each element's outermost atom lies at a depth of 0.0 Å for Sr and 0.2 Å for Mg", "note": "The lattice lengths are the unstrained crystal's, and the bare levels the strained film's.", "bare_work_function_eV": 2.89}, "fit": "3 cells of SrMg(110) on 2 of MnTiO₃(10-14), with [1-11] along [20-2-1], in 77.3 Å² and 164 atoms; the film is strained by +4.4% and −0.1% in the plane and −0.9% along its normal", "values": {"electron_barrier_eV": 0.61, "hole_barrier_eV": 2.74, "work_of_separation_J_per_m2": 1.42, "shortest_distance_across_A": 2.0, "interface_dipole_eV": -0.87}, "standard_errors": {}, "definitions": {"electron_barrier_eV": "The substrate's conduction edge less the Fermi level.", "hole_barrier_eV": "The Fermi level less the substrate's valence edge.", "work_of_separation_J_per_m2": "The energy to part the interface into two relaxed slabs, with the film still strained.", "shortest_distance_across_A": "The shortest distance between an atom of the substrate and one of the film.", "interface_dipole_eV": "How far joining raises the film's levels against the substrate's, from where a common vacuum level puts them."}, "search": ["the learned potential PET-MAD, with D3's dispersion, relaxed 32 placings, and has a work of separation of 1.26 J/m² for this one", "MnTiO₃ ends, before relaxing and in one cell of its face, in O, O₂ at 0.7 Å, MnTi at 1.0 Å, MnTi at 1.5 Å (the cut goes through a plane of O₂, and leaves it partly filled, with O)", "SrMg ends, before relaxing and in one cell of its face, in SrMg, SrMg at 3.0 Å", "the potential has no spin, and was given Mg in place of Mn"], "other_endings": [], "bonding": "shortest distance across 2.00 Å (Mg–O, the film's atom first); contacts within 1.17 times their covalent radii and 0.7 Å of both atoms' shortest: Mg–O 6.5 per nm² at 2.00–2.19 Å, Sr–O 6.5 per nm² at 2.38–2.82 Å, Sr–Ti 1.3 per nm² at 3.19 Å", "magnetism": ["bulk MnTiO₃ is antiferromagnetic, with 4.4 µB on Mn, which came lowest from 8 collinear starts in VASP's r²SCAN before it was relaxed, though another nearly ties with it; longer and non-collinear orders weren't tried, and the real crystal's may differ", "in our DFT code's spheres, which differ from VASP's, its magnetic atoms nearest the interface have 3.8 to 3.9 µB on Mn, against 4.0 µB on Mn at the bare face; inside the slab they have 4.0 µB on Mn", "MnTiO₃'s cells are counted as magnetic ones, and its slab's moments needn't cancel", "with spins started as in the bulk, the joined cell has −1.7 µB, and its parts 0.0"], "moments_of_the_structures_atoms_bohr_magnetons": [0.01, -0.01, 0.01, -0.01, 3.87, -3.9, -0.0, -0.0, 0.02, -0.0, 0.02, 0.0, -0.02, 0.02, 3.94, -3.93, -0.02, -0.0, -0.0, -0.01, 0.0, -0.0, 0.0, 0.02, 4.02, -3.98, -0.02, -0.0, 0.0, -0.0, 0.0, -0.0, 0.0, 0.01, 4.03, -4.04, -0.01, -0.0, 0.0, -0.01, 0.0, -0.0, 0.0, 0.02, 4.03, -4.04, -0.01, -0.0, 0.0, -0.01, 0.0, -0.0, 0.0, 0.0, 4.0, -4.01, -0.0, 0.01, -0.0, -0.01, -0.01, -0.0, 0.01, -0.09, 3.88, -3.77, -0.34, -0.03, 0.02, -0.01, 0.01, -0.01, 0.01, -0.01, 3.87, -3.9, -0.0, -0.0, 0.02, -0.0, 0.02, 0.0, -0.02, 0.02, 3.94, -3.93, -0.02, -0.0, -0.0, -0.01, 0.0, -0.0, 0.0, 0.02, 4.02, -3.98, -0.02, -0.0, 0.0, -0.0, 0.0, -0.0, 0.0, 0.01, 4.03, -4.04, -0.01, -0.0, 0.0, -0.0, 0.0, -0.0, 0.0, 0.02, 4.03, -4.04, -0.01, -0.0, 0.0, -0.0, 0.0, -0.0, 0.0, -0.0, 4.0, -4.02, -0.01, -0.0, -0.0, -0.02, 0.0, -0.02, 0.01, -0.09, 3.87, -3.91, -0.37, -0.01, 0.01, -0.01, 0.01, -0.02, -0.01, -0.01, -0.0, -0.05, -0.01, 0.0, -0.0, 0.01, -0.0, -0.02, 0.01, 0.02, 0.0, 0.01, 0.0, 0.01, -0.01, 0.01, 0.03, 0.03, -0.0, -0.0], "structure": {"cell_A": [[0.0, 7.555, 0.0], [-10.226, 0.0, 0.0], [0.0, 0.0, 43.2]], "symbols": "O O O Ti Mn Mn Ti O O O O O O Ti Mn Mn Ti O O O O O O Ti Mn Mn Ti O O O O O O Ti Mn Mn Ti O O O O O O Ti Mn Mn Ti O O O O O O Ti Mn Mn Ti O O O O O O Ti Mn Mn Ti O O O O O O Ti Mn Mn Ti O O O O O O Ti Mn Mn Ti O O O O O O Ti Mn Mn Ti O O O O O O Ti Mn Mn Ti O O O O O O Ti Mn Mn Ti O O O O O O Ti Mn Mn Ti O O O O O O Ti Mn Mn Ti O O O Sr Mg Sr Mg Sr Mg Sr Mg Sr Mg Sr Mg Sr Mg Sr Mg Sr Mg Sr Mg Sr Mg Sr Mg", "substrate_atoms": 140, "positions_from_the_learned_potential_A": [[-3.58, 0.28, 7.09], [-4.46, 5.16, 7.78], [-0.82, 1.34, 7.74], [-10.04, 6.93, 8.06], [-10.12, 3.09, 8.21], [-2.64, 4.79, 8.63], [-2.46, 0.87, 8.36], [-1.66, 6.57, 8.67], [-3.15, 2.7, 8.73], [-4.08, 7.47, 9.57], [-1.01, 3.84, 9.69], [-1.84, 1.13, 10.43], [-3.41, 4.78, 10.5], [-2.54, 2.81, 10.73], [-2.53, 6.68, 10.74], [-10.21, 0.62, 11.17], [-10.22, 4.41, 11.17], [-4.24, 2.48, 11.44], [-0.7, 6.12, 11.47], [-1.54, 3.41, 12.21], [-3.56, 7.3, 12.39], [-4.43, 4.62, 13.08], [-0.88, 0.66, 13.12], [-0.0, 6.35, 13.4], [-0.0, 2.52, 13.46], [-2.56, 4.11, 13.83], [-2.56, 0.29, 13.89], [-1.68, 5.97, 14.16], [-3.24, 2.02, 14.2], [-4.11, 6.89, 14.9], [-1.0, 3.2, 15.15], [-1.88, 0.52, 15.84], [-3.43, 4.12, 15.89], [-2.56, 2.25, 16.16], [-2.56, 5.98, 16.22], [-0.0, 0.02, 16.59], [-0.0, 3.75, 16.65], [-4.24, 1.88, 16.92], [-0.68, 5.48, 16.97], [-1.56, 2.8, 17.66], [-3.56, 6.66, 17.91], [-4.43, 3.98, 18.61], [-0.88, 0.03, 18.65], [-0.0, 5.71, 18.92], [-0.0, 1.89, 18.98], [-2.56, 3.48, 19.35], [-2.56, 7.21, 19.41], [-1.68, 5.34, 19.69], [-3.24, 1.38, 19.73], [-4.1, 6.26, 20.44], [-1.01, 2.59, 20.61], [-1.86, 7.45, 21.37], [-3.43, 3.52, 21.4], [-2.55, 1.6, 21.62], [-2.56, 5.38, 21.6], [-0.01, 6.95, 22.04], [-0.01, 3.19, 22.07], [-4.24, 1.21, 22.37], [-0.73, 4.88, 22.39], [-1.56, 2.22, 23.13], [-3.59, 5.98, 23.26], [-4.45, 3.27, 24.27], [-0.89, 7.06, 24.04], [-10.13, 5.21, 24.32], [-0.04, 1.33, 24.3], [-2.47, 3.2, 24.59], [-2.61, 6.58, 24.69], [-1.64, 4.91, 25.12], [-3.49, 0.55, 25.38], [-4.15, 5.52, 25.84], [-8.7, 0.28, 7.09], [-9.57, 5.16, 7.78], [-5.93, 1.34, 7.74], [-4.93, 6.93, 8.06], [-5.01, 3.09, 8.21], [-7.76, 4.79, 8.63], [-7.57, 0.87, 8.36], [-6.78, 6.57, 8.67], [-8.26, 2.7, 8.73], [-9.19, 7.47, 9.57], [-6.12, 3.84, 9.69], [-6.95, 1.13, 10.43], [-8.52, 4.78, 10.5], [-7.65, 2.81, 10.73], [-7.65, 6.68, 10.74], [-5.1, 0.62, 11.17], [-5.1, 4.41, 11.17], [-9.35, 2.48, 11.44], [-5.81, 6.12, 11.47], [-6.65, 3.41, 12.21], [-8.67, 7.3, 12.39], [-9.55, 4.62, 13.08], [-5.99, 0.66, 13.12], [-5.11, 6.35, 13.4], [-5.11, 2.52, 13.46], [-7.67, 4.11, 13.83], [-7.67, 0.29, 13.89], [-6.79, 5.97, 14.16], [-8.35, 2.02, 14.2], [-9.23, 6.89, 14.9], [-6.11, 3.2, 15.15], [-6.99, 0.52, 15.84], [-8.55, 4.12, 15.89], [-7.67, 2.25, 16.16], [-7.67, 5.98, 16.22], [-5.11, 0.02, 16.59], [-5.11, 3.75, 16.65], [-9.35, 1.88, 16.92], [-5.79, 5.48, 16.97], [-6.67, 2.8, 17.66], [-8.67, 6.66, 17.91], [-9.55, 3.98, 18.61], [-5.99, 0.03, 18.65], [-5.11, 5.71, 18.92], [-5.11, 1.89, 18.98], [-7.67, 3.48, 19.35], [-7.67, 7.21, 19.41], [-6.79, 5.34, 19.69], [-8.35, 1.38, 19.73], [-9.21, 6.27, 20.44], [-6.11, 2.58, 20.61], [-6.97, 7.44, 21.38], [-8.52, 3.52, 21.38], [-7.7, 1.59, 21.63], [-7.68, 5.39, 21.62], [-5.12, 6.9, 22.04], [-5.13, 3.12, 22.06], [-9.37, 1.26, 22.39], [-5.85, 4.83, 22.43], [-6.62, 2.15, 23.13], [-8.68, 6.04, 23.29], [-9.58, 3.39, 24.11], [-5.96, 6.99, 24.11], [-5.21, 5.09, 24.34], [-5.01, 1.25, 24.22], [-7.73, 2.85, 24.61], [-7.71, 6.74, 24.79], [-6.82, 4.6, 25.2], [-8.38, 0.88, 25.08], [-9.26, 5.75, 25.9], [-3.13, 0.68, 36.11], [-9.95, 6.98, 35.98], [-1.43, 5.73, 33.17], [-1.44, 1.95, 33.24], [-3.13, 0.63, 30.24], [-9.98, 6.9, 30.34], [-1.11, 5.19, 27.43], [-2.01, 1.29, 27.0], [-9.95, 3.2, 36.11], [-6.54, 1.94, 35.98], [-8.25, 0.69, 33.17], [-8.25, 4.47, 33.24], [-9.91, 3.17, 30.37], [-6.44, 2.12, 30.23], [-8.52, 0.85, 27.5], [-7.88, 4.83, 27.08], [-6.54, 5.72, 36.11], [-3.13, 4.46, 35.98], [-4.84, 3.21, 33.17], [-4.84, 6.99, 33.24], [-6.53, 5.85, 30.22], [-3.19, 4.38, 30.26], [-4.87, 3.42, 27.1], [-4.67, 7.11, 26.97]], "relaxed_positions_A": [[-3.58, 0.28, 7.09], [-4.46, 5.16, 7.78], [-0.82, 1.34, 7.74], [-10.04, 6.93, 8.06], [-10.12, 3.09, 8.21], [-2.64, 4.79, 8.63], [-2.46, 0.87, 8.36], [-1.66, 6.57, 8.67], [-3.15, 2.7, 8.73], [-4.08, 7.47, 9.57], [-1.01, 3.84, 9.69], [-1.84, 1.13, 10.43], [-3.41, 4.78, 10.5], [-2.54, 2.81, 10.73], [-2.53, 6.68, 10.74], [-10.21, 0.62, 11.17], [-10.22, 4.41, 11.17], [-4.24, 2.48, 11.44], [-0.7, 6.12, 11.47], [-1.54, 3.41, 12.21], [-3.56, 7.3, 12.39], [-4.43, 4.62, 13.08], [-0.88, 0.66, 13.12], [0.0, 6.35, 13.4], [0.0, 2.52, 13.46], [-2.56, 4.11, 13.83], [-2.56, 0.29, 13.89], [-1.68, 5.97, 14.16], [-3.24, 2.02, 14.2], [-4.11, 6.89, 14.9], [-1.0, 3.2, 15.15], [-1.88, 0.52, 15.84], [-3.43, 4.12, 15.89], [-2.56, 2.25, 16.16], [-2.56, 5.98, 16.22], [0.0, 0.02, 16.59], [0.0, 3.75, 16.65], [-4.24, 1.88, 16.92], [-0.68, 5.48, 16.97], [-1.56, 2.8, 17.66], [-3.56, 6.66, 17.91], [-4.43, 3.98, 18.61], [-0.88, 0.03, 18.65], [0.0, 5.71, 18.92], [0.0, 1.89, 18.98], [-2.56, 3.48, 19.35], [-2.56, 7.21, 19.41], [-1.68, 5.34, 19.69], [-3.24, 1.38, 19.73], [-4.12, 6.26, 20.42], [-1.01, 2.58, 20.67], [-1.89, 7.45, 21.36], [-3.45, 3.48, 21.44], [-2.56, 1.63, 21.67], [-2.56, 5.33, 21.71], [-0.02, 6.97, 22.08], [-0.0, 3.14, 22.16], [-4.23, 1.24, 22.46], [-0.7, 4.84, 22.45], [-1.56, 2.17, 23.19], [-3.63, 5.97, 23.37], [-4.49, 3.3, 24.35], [-0.88, 7.04, 24.12], [-10.13, 5.18, 24.39], [-0.02, 1.3, 24.49], [-2.48, 3.1, 24.72], [-2.58, 6.6, 24.84], [-1.64, 4.85, 25.15], [-3.43, 0.62, 25.53], [-4.15, 5.56, 25.98], [-8.7, 0.28, 7.09], [-9.57, 5.16, 7.78], [-5.93, 1.34, 7.74], [-4.93, 6.93, 8.06], [-5.01, 3.09, 8.21], [-7.76, 4.79, 8.63], [-7.57, 0.87, 8.36], [-6.78, 6.57, 8.67], [-8.26, 2.7, 8.73], [-9.19, 7.47, 9.57], [-6.12, 3.84, 9.69], [-6.95, 1.13, 10.43], [-8.52, 4.78, 10.5], [-7.65, 2.81, 10.73], [-7.65, 6.68, 10.74], [-5.1, 0.62, 11.17], [-5.1, 4.41, 11.17], [-9.35, 2.48, 11.44], [-5.81, 6.12, 11.47], [-6.65, 3.41, 12.21], [-8.67, 7.3, 12.39], [-9.55, 4.62, 13.08], [-5.99, 0.66, 13.12], [-5.11, 6.35, 13.4], [-5.11, 2.52, 13.46], [-7.67, 4.11, 13.83], [-7.67, 0.29, 13.89], [-6.79, 5.97, 14.16], [-8.35, 2.02, 14.2], [-9.23, 6.89, 14.9], [-6.11, 3.2, 15.15], [-6.99, 0.52, 15.84], [-8.55, 4.12, 15.89], [-7.67, 2.25, 16.16], [-7.67, 5.98, 16.22], [-5.11, 0.02, 16.59], [-5.11, 3.75, 16.65], [-9.35, 1.88, 16.92], [-5.79, 5.48, 16.97], [-6.67, 2.8, 17.66], [-8.67, 6.66, 17.91], [-9.55, 3.98, 18.61], [-5.99, 0.03, 18.65], [-5.11, 5.71, 18.92], [-5.11, 1.89, 18.98], [-7.67, 3.48, 19.35], [-7.67, 7.21, 19.41], [-6.79, 5.34, 19.69], [-8.35, 1.38, 19.73], [-9.23, 6.27, 20.41], [-6.11, 2.57, 20.67], [-6.99, 7.45, 21.37], [-8.55, 3.49, 21.4], [-7.69, 1.61, 21.67], [-7.67, 5.34, 21.71], [-5.12, 6.94, 22.09], [-5.15, 3.09, 22.17], [-9.36, 1.26, 22.42], [-5.85, 4.79, 22.51], [-6.66, 2.14, 23.19], [-8.7, 6.04, 23.36], [-9.54, 3.38, 24.15], [-5.96, 6.97, 24.2], [-5.12, 5.15, 24.42], [-5.08, 1.25, 24.45], [-7.67, 2.8, 24.85], [-7.69, 6.63, 24.88], [-6.82, 4.69, 25.31], [-8.36, 0.81, 25.19], [-9.32, 5.67, 26.01], [-3.12, 0.7, 36.19], [-9.94, 7.0, 36.06], [-1.42, 5.74, 33.25], [-1.43, 1.97, 33.32], [-3.06, 0.64, 30.32], [-9.96, 6.86, 30.37], [-1.16, 5.17, 27.48], [-1.98, 1.35, 26.97], [-9.94, 3.22, 36.19], [-6.53, 1.96, 36.06], [-8.24, 0.7, 33.25], [-8.24, 4.49, 33.32], [-9.88, 3.16, 30.44], [-6.38, 2.13, 30.26], [-8.49, 0.81, 27.57], [-7.96, 4.75, 27.15], [-6.53, 5.74, 36.19], [-3.12, 4.48, 36.06], [-4.83, 3.22, 33.25], [-4.84, 7.0, 33.32], [-6.51, 5.86, 30.28], [-3.2, 4.38, 30.34], [-4.89, 3.48, 27.13], [-4.61, 7.17, 27.08]], "largest_force_eV_per_A": 0.038}, "notes_on_the_results": {"warnings": ["MnTiO₃'s bare levels, and so the dipole, are those of its partly filled plane, and may be far from a real surface's. So may the line-up, where the crystals hardly bond."]}, "run_times": ["structure search with the learned potential PET-MAD and D3 (164 atoms): 420 s on 16 vCPUs (AMD EPYC).", "r²SCAN+rVV10 potentials and edges of a bulk crystal in our DFT code (10 atoms): 14 s on 16 vCPUs (AMD EPYC).", "HSE06 band edges of a bulk crystal in our DFT code (10 atoms): 20 s on 16 vCPUs (AMD EPYC).", "r²SCAN+rVV10 relaxation of a slab in our DFT code, 2 runs (140 to 164 atoms): 606 to 3,045 s each on 16 vCPUs (Intel Xeon).", "r²SCAN+rVV10 single point of a slab in our DFT code, 2 runs (140 to 164 atoms): 103 to 1,009 s each on 60 vCPUs (Intel Xeon).", "r²SCAN+rVV10 relaxation of a slab in our DFT code (24 atoms): 56 s on 16 vCPUs (Intel Xeon).", "r²SCAN+rVV10 single point of a slab in our DFT code (24 atoms): 62 s on 16 vCPUs (Intel Xeon)."]}